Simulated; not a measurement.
{"formula": "Fr2GeAs2", "space_group": "Ibam", "property": "relaxed structure and formation energy", "method": {"name": "r²SCAN+rVV10", "program": "dft", "known_error": "On compounds with a large volume per atom in our tests, it missed measured formation enthalpies by 0.06 eV per atom and volumes by 1.7% on average."}, "notes": ["A learned potential took the relaxation's first steps, and DFT finished it. No distortion of lower symmetry was looked for, except any that an order of spins or orbitals brings, so the crystal may be unstable against one.", "The values with spin–orbit coupling rest on a further run, with no atom moved. All the others leave it out.", "The hull is built from a list of measured and predicted phases of these elements, in the same method. Most of those were relaxed by a learned potential and then loosely by DFT, which in a few left the potential's cell as it was.", "Our list of phases has no other structure of this formula, so none was compared.", "Nearly all the compounds of Fr from which the hull is built are copies of like elements' compounds, so a missing competing phase is likelier than usual.", "Francium has no stable isotope, so this crystal is radioactive."], "caution": "Some of these results are doubtful; see the notes after them.", "values": {"formation_energy_eV_per_atom": -0.515, "energy_above_hull_meV_per_atom": 0, "band_gap_eV": 1.03, "gap_is_direct": false, "least_direct_gap_eV": 1.34, "density_g_per_cm3": 5.89, "volume_Å3_per_atom": 37.67, "magnetic_order": "none", "formation_energy_with_spin_orbit_eV_per_atom": -0.52, "band_gap_with_spin_orbit_eV": 1.04, "least_direct_gap_with_spin_orbit_eV": 1.34, "dimensions_of_bonding": 3, "is_polar": false, "nearest_neighbours_Å": {"Ge–As": 2.47, "Fr–As": 3.67}, "neighbours": {"Fr": "6 As at 3.67 to 3.98 Å and 2 Ge at 3.75 Å", "Ge": "4 As at 2.47 Å [GeAs₄ tetrahedron, angles 96 to 120°]", "As": "2 Ge at 2.47 Å (84° apart) and 6 Fr at 3.67 to 3.98 Å"}, "shortest_distances_of_other_pairs_Å": {"Ge–Ge": 3.32}, "lowest_mixture_of_other_formulas": [{"formula": "Fr2As3", "space_group": "Fmmm", "share_of_atoms": 0.444, "formation_energy_eV_per_atom": -0.536, "structure_is_by_analogy": true}, {"formula": "Fr5GeAs3", "space_group": "Pnma", "share_of_atoms": 0.4, "formation_energy_eV_per_atom": -0.523, "structure_is_by_analogy": true}, {"formula": "Ge", "share_of_atoms": 0.156}], "energy_above_that_mixture_meV_per_atom": -67}, "structure": {"cell": {"a": 7.68, "b": 14.795, "c": 6.63}, "sites": [["Fr", "8j", 0.1662, 0.3526, 0], ["Ge", "4a", 0, 0, 0.25], ["As", "8j", 0.1597, 0.0915, 0]], "relaxed_in": "r²SCAN+rVV10", "before_relaxation": {"source": "a guess, made by putting other elements into another crystal's structure, with its cell estimated from like compounds, by learned potentials and a fit to DFT's volumes", "space_group": "Ibam", "cell": {"a": 7.842, "b": 14.975, "c": 6.712}, "sites": [["Fr", "8j", 0.1695, 0.3555, 0], ["Ge", "4a", 0, 0, 0.25], ["As", "8j", 0.1589, 0.0927, 0]]}}, "notes_on_the_results": {"notes": ["Through its 4 As, Ge shares edges with 2 Ge. That count leaves out Fr.", "The formation energy is relative to bcc Fr (a calculated form, as the solid has never been made), diamond Ge and grey As.", "The relaxed crystal is itself among the listed phases, one built by analogy with a form of Cs₂SiAs₂.", "No moments survive from a start with parallel spins.", "The band gap is indirect, from the zone-boundary point k = (0, 1, 0) to a point near k = (0.36, 0, 0.36). The least direct gap lies at Γ. Here k is in the reciprocal axes of the conventional cell.", "At its size, the gap in r²SCAN+rVV10 is typically 20 to 40% too narrow, by our tests, and can be under half the real one."]}, "run_times": {"relaxation_and_ground_state": ["The learned potential PET-MAD, first guess at the structure, which DFT may not use (10 atoms): 9 s on 4 vCPUs (AMD EPYC).", "r²SCAN+rVV10 single point, 2 runs (10 atoms): 56 s (16 k-points) and 2.1 min (32 k-points, spin-polarised) on 4 vCPUs (Intel Xeon).", "r²SCAN+rVV10 relaxation, 2 runs (10 atoms): 22 s (120 k-points, 2 steps) and 2.3 min (48 k-points, 8 steps) on 16 vCPUs (Intel Xeon).", "r²SCAN+rVV10 single point with band energies (10 atoms, 32 k-points, bands at 61 k-points): 30 s on 16 vCPUs (Intel Xeon).", "r²SCAN+rVV10 single point with band energies, 2 runs (10 atoms, 32 k-points): 51 s (bands at 15 k-points) and 64 s (bands at 27 k-points) on 4 vCPUs (Intel Xeon).", "r²SCAN+rVV10+SOC single point with band energies (10 atoms, 16 k-points, bands at 11 k-points): 65 s on 16 vCPUs (Intel Xeon).", "Together these used 88 vCPU-minutes."]}}